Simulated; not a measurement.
{"property": "local vibrational modes of a defect", "host": "4H-SiC", "formula": "SiC", "defect": "B on a site of Si paired with Ga on a site of Si", "symbol": "B_Si–Ga_Si", "charge": "0", "space_group_of_the_host": "P6_3mc", "series": ["Local modes of B on a site of Si paired with another defect, in 4H-SiC", "Local modes of B_Si–Ga_Si in 4H-SiC, by charge", "Local modes of B_Si–Ga_Si(0) across hosts"], "method": "Every value is calculated by DFT, and not measured, in the plane-wave PAW program VASP 6.6.1, and is in the meta-GGA r²SCAN unless it's under another method's name. The cell has 160 sites, on the lattice of r²SCAN in our DFT code, with one mean-value k-point, a cutoff of 500 eV and the PAW files B_GW, C_GW_new, Ga_d_GW and Si. Each run began with a rough one in PBEsol. The form and spin that it starts from were the lowest at this charge in HSE06, in a search of many sites, shapes and spins in our DFT code, on an earlier build, in which this charge is stable for some Fermi levels. That leaves out states whose carrier spreads into the host's bands. Such a search misses a lower form in about 4% of cases. r²SCAN relaxed that start, and moved the light atom (B#1) by ±0.02 Å along three axes. The other force constants began as the perfect supercell's in r²SCAN, with guessed springs for new bonds. Those that a local mode needs were then calculated, by further moves along it, until at least 95% of it lay along calculated moves. That analysis is by our own code. To compare methods, r²SCAN, the screened hybrid HSE06 and the GGAs PBEsol and RPBE were each set to relax the defect in a cell of 96 sites with one k-point, and to move it there along the highest of those modes, up to three (only the highest of a degenerate set), allowing for a small change in their shape. All keep that one lattice. Each method's own would change its values. There is no dispersion term, spin–orbit coupling, temperature or zero-point expansion of the lattice.", "lab_check": "For modes of heavier atoms, r²SCAN passed a check against 45 measured lines in semiconductors, with none in an oxide. It found no mode for one. Its harmonic values of the rest were 2.0% off on average and 9% at worst, and its changes between defects in one host were 8% off, with the right sign in 269 of the 270 that were over 3%. HSE06 was about 2% off, and PBEsol and RPBE 3 to 4% too low. Over both H and heavier atoms, 45 isotope shifts were 4.6% off. Most of the measured lines were read in abstracts, reviews and tables, and no mode in a gap of the host's bands was among them.", "known_error": "Most defects' modes in such crystals differ by under 3% between this cell and a smaller one. But among those for which the smaller was given up, as here, they differed by up to 15%, and no cell larger than this one was tried. Harder PAW files at 950 eV changed 115 defects' modes by 0.5% on average and 7% at most. Moving every atom changed three defects' by at most 0.2%. A mode near a band's edge can count as local in one cell and not in another, and one can be missed if it's weakly localised, above all in a gap, or if it lies mostly on a displaced neighbour. Under 1,000 cm⁻¹ HSE06's values, which come from its forces, are now and then rough. ", "definitions": "A local mode here lies outside the perfect crystal's phonon bands (over 1% above their top, or in a gap and 2.5% clear of them), and has at least 30% of its kinetic energy on the light atoms and their neighbours. The defect's other atoms may have modes of their own, which are given apart, and only where they were calculated and lie over 2% above the bands. The point group is that of the atoms within about 3 Å of the defect, to 0.05 Å. Modes that it makes degenerate are given as one, at their mean, since the cell's shape and its k-points can split them, and can lower the point group too. Wavenumbers are harmonic unless they're called anharmonic, and are for each element's commonest isotope. Whether a mode shows in infrared absorption or Raman scattering isn't calculated. A light atom's force constants and own wavenumbers are with every other atom held, along its three principal axes, and aren't lines of a spectrum. Its quartiles are those of the wavenumbers among which its kinetic energy along that axis is shared once all atoms move. Inside the host's bands these are rough, since they rest mostly on the perfect crystal's force constants, and are no sharp lines. A small v is a vacancy.", "notes": ["A smaller cell, of 96 sites, was tried first and given up. A light atom's bond came out 1.2% off the search's.", "HSE06 has no value for a mode that may mix strongly with others in that method, or that it found unstable.", "PBEsol has no value for a mode that may mix strongly with others in that method, or that it found unstable.", "RPBE has no value for a mode that may mix strongly with others in that method, or that it found unstable."], "structure_in_r²SCAN": {"shape": "One Ga lies on a 4-fold site of Si, with 4 C at 1.97 to 2.16 Å. One B lies on a 4-fold site of Si, with 4 C at 1.64 to 2.08 Å. Those two atoms are 2.95 Å apart.", "point_group": "C1", "atoms_Å": {"B#1": "0.000 0.000 0.000", "C#2": "1.401 0.465 -0.705", "C#3": "-1.426 0.660 -0.655", "C#4": "0.009 -0.149 1.700", "Ga#5": "1.535 2.514 -0.044", "C#6": "-0.079 3.410 -0.751", "C#7": "3.173 3.405 -0.744"}, "largest_force_left_eV/Å": 0.007}, "electrons_in_r²SCAN": {"net_spin_μB": 0, "least_gap_within_one_spin_at_the_k_point_eV": 0.44, "energies_of_other_net_spins_above_it_unrelaxed_with_96_sites_and_one_k_point_eV": {"2 μB": 0.44}}, "top_of_the_host's_phonon_bands_in_r²SCAN": "956 cm⁻¹, from the force constants of a perfect cell of 160 sites. Those lack the long-range field of the longest longitudinal optical waves, which may lie higher, or in a gap. Without that field a gap among the optical bands can also close, and a mode in it then isn't listed.", "local_modes": [{"r²SCAN_wavenumber_cm⁻¹": 698, "degeneracy": 1, "lies": "in the gap between the host's phonon bands, from 627 to 740 cm⁻¹", "motion": "It's mostly a motion of other atoms, with under a tenth of its kinetic energy on B#1.", "shares_of_its_kinetic_energy": {"C#7": 0.38, "C#3": 0.26, "B#1": 0.04}, "moves_for_a_longest_of_1": {"B#1": "0.22 -0.19 0.15", "C#2": "0.14 -0.01 -0.01", "C#3": "-0.33 0.75 0.09", "C#4": "0.09 -0.06 0.10", "Ga#5": "-0.06 -0.02 0.05", "C#6": "0.18 -0.03 0.02", "C#7": "0.74 0.62 -0.25"}, "changes_of_bonds_with_those_moves": {"B#1–C#3": 0.86}, "isotopes_in_r²SCAN": [{"change": "¹⁰B in place of ¹¹B at B#1", "wavenumber_cm⁻¹": 699, "shift_cm⁻¹": 1.4}], "by_method_with_96_sites_and_one_k_point_cm⁻¹": {"r²SCAN": 689, "HSE06": 700, "PBEsol": 665, "RPBE": 669}, "methods'_range_as_%_of_their_mean": 5.3}, {"r²SCAN_wavenumber_cm⁻¹": 691, "degeneracy": 1, "lies": "in the gap between the host's phonon bands, from 627 to 740 cm⁻¹", "motion": "It's mostly a motion of other atoms, with under a tenth of its kinetic energy on B#1.", "shares_of_its_kinetic_energy": {"C#3": 0.25, "C#6": 0.21, "C#7": 0.2, "B#1": 0.06}, "moves_for_a_longest_of_1": {"B#1": "0.48 -0.18 0.14", "C#3": "-0.38 0.93 0.06", "C#4": "0.25 -0.04 0.08", "Ga#5": "0.10 -0.01 0.02", "C#6": "-0.69 0.60 -0.18", "C#7": "-0.68 -0.55 0.18"}, "changes_of_bonds_with_those_moves": {"B#1–C#2": -0.27, "B#1–C#3": 1.17}, "isotopes_in_r²SCAN": [{"change": "¹⁰B in place of ¹¹B at B#1", "wavenumber_cm⁻¹": 693, "shift_cm⁻¹": 1.7}]}], "light_atoms_in_r²SCAN": [{"atom": "B#1", "neighbours_Å": {"C#2": 1.636, "C#3": 1.703, "C#4": 1.707}, "principal_axes": [{"axis": "-0.82 -0.18 0.54", "force_constant_eV/Å²": 20.4, "own_wavenumber_cm⁻¹": 711, "quartiles_cm⁻¹": [510, 700, 870]}, {"axis": "-0.57 0.25 -0.78", "force_constant_eV/Å²": 17.4, "own_wavenumber_cm⁻¹": 656, "quartiles_cm⁻¹": [550, 620, 750]}, {"axis": "-0.01 0.95 0.31", "force_constant_eV/Å²": 7.09, "own_wavenumber_cm⁻¹": 419, "quartiles_cm⁻¹": [220, 370, 500]}]}], "bonds_by_method_with_96_sites_and_one_k_point_Å": {"B#1–C#2": {"r²SCAN": 1.635, "HSE06": 1.612, "PBEsol": 1.663, "RPBE": 1.658}}, "host_crystal": {"primitive_cell_Å": ["3.0779 0.0000 0.0000", "-1.5390 2.6655 0.0000", "0.0000 0.0000 10.0772"], "supercell_matrices": {"160 sites": [[0, 4, 0], [2, -1, -1], [-5, -2, 0]], "96 sites": [[4, 2, 0], [-2, 2, 0], [1, 2, 1]]}}, "run_times": ["r²SCAN relaxation, force constants and local modes, in VASP, in the small cell (96 atoms): 4,649 s on 16 vCPUs (AMD EPYC).", "r²SCAN relaxation, force constants and local modes, in VASP, in the main cell (160 atoms): 10,785 s on 16 vCPUs (AMD EPYC).", "r²SCAN relaxation and displacements, in VASP, in the small cell (96 atoms): 852 s on 16 vCPUs (Intel Xeon).", "HSE06 relaxation and displacements, in VASP, in the small cell (96 atoms): 1,234 s on 32 vCPUs (Intel Xeon).", "PBEsol relaxation and displacements, in VASP, in the small cell (96 atoms): 268 s on 16 vCPUs (AMD EPYC).", "RPBE relaxation and displacements, in VASP, in the small cell (96 atoms): 231 s on 16 vCPUs (Intel Xeon).", "r²SCAN single point at another spin, in VASP, in the small cell (96 atoms): 179 s on 16 vCPUs (AMD EPYC)."]}